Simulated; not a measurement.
{"formula": "Sr5CrN5", "space_group": "C2/m", "property": "magnetic ground state among collinear orders", "method": {"name": "r²SCAN", "program": "dft", "known_error": "On insulators without a U in our tests, it told rightly whether a magnet has a net moment or is an antiferromagnet in 124 of 135, missed measured ordered moments by 0.4 μB on average, and gave an order to 9 of 22 that really have none. Its competing phases and elements may have used any of our builds. Put on one zero, their energies agreed within 0.13 meV per atom in nine of ten, but about one magnetic run in fifty ended in another state."}, "caution": "Some of these results are doubtful; see the notes after them.", "structure": {"cell": {"a": 10.031, "b": 11.181, "c": 8.948, "beta": 110.74}, "sites": [["Sr", "4i", 0.0748, 0, 0.1969], ["Sr", "4i", 0.337, 0, 0.0097], ["Sr", "4i", 0.3901, 0, 0.6137], ["Sr", "8j", 0.1728, 0.2687, 0.7586], ["Cr", "4g", 0, 0.243, 0], ["N", "4i", 0.3423, 0, 0.3147], ["N", "8j", 0.0663, 0.3333, 0.1691], ["N", "8j", 0.1326, 0.1495, 0.9855]], "relaxed_in": "r²SCAN", "starting_structure": "a guess, made by putting other elements into another crystal's structure, and relaxing or resizing it with learned potentials"}, "values": {"magnetic_order": "none", "kind_of_order_is_decided_in_this_method": true, "net_moment_μB_per_formula_unit": 0.0}, "ground_state": {"method": "r²SCAN", "program": "dft", "energy_above_hull_meV_per_atom": 2}, "notes_on_the_results": {"notes": ["No lower state came from starting with parallel or opposed spins.", "In r²SCAN, a gap as narrow as this crystal's is often half the real one, or less."]}}